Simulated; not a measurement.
{"series": "Wet etching by HF₂⁻, with 3 further water molecules: Si(GeH₃)–H, with H or F on the centre", "what_changes": "the number of F groups on the centre", "about": "These values are gathered from the members' own records, and the series may have further members that aren't given here. A pair of members is compared in the methods that have both. The methods disagree on it if two put it in opposite orders, each by more than any stated margin, and it's otherwise too close to tell if one is within that margin. Signs are counted likewise. A percentage is null where the mean size is within the margin. Agreement between methods doesn't show that they're right.", "quantities": [{"quantity": "the free-energy barrier at 25 °C, in kJ/mol, as the largest rise from the separate reactants, their complex or an intermediate", "methods_and_checks": ["Each cluster is a free molecule, whose name gives the bond that breaks after a dash, or as atoms 1 and 2 of its SMILES, and one step's rate isn't a film's etch rate. The functionals' values are def2-TZVPD single points by PySCF 2.15.1, in SMD water unless another continuum is named, on B3LYP-D4's structures, which a learned potential proposed, and with B3LYP-D4's vibrations. Any CCSD(T) is Psi4 1.11's DLPNO, with MP2's correction to the basis limit and ωB97M-V's solvation. The separate reactants are the cluster alone, and the etchant with its waters, each at 1 mol/L but for water, which is pure. Every method's barrier is along the path whose top is the lowest found by ωB97M-V, though it may start from a minimum beside that path, and every method's highest free energy is on that same path, which needn't be the lowest by the other methods. These calculations missed their check against measurements. ωB97M-V's barriers are 13 kJ/mol (17%) off on average for molecules in water, and order 49 of 53 clearly different pairs rightly, but its differences are about as far off as the measured ones are large. Against films' etch rates it's 27 kJ/mol (30%) off for Si, Ge and their compounds, and 44 (54%) too low for metals' oxides. It orders only 24 of 35 clear pairs of films rightly, and wrongly makes nitride faster than silica in dilute HF, and Ge slower than Si in H₂O₂."], "members": [{"member": "SiH₂(GeH₃)–H", "note": "Associative.", "ωB97M-V": 82.9, "PBE0-D3(BJ)": 79.1, "r²SCAN-D4": 68.9, "LC-ωPBE-D3(BJ)": 88.2, "CCSD(T)": 93.6, "ωB97M-V in C-PCM": 80.6}, {"member": "SiH(GeH₃)F–H", "note": "Associative.", "ωB97M-V": 67.3, "PBE0-D3(BJ)": 64.5, "r²SCAN-D4": 49.2, "LC-ωPBE-D3(BJ)": 74.1, "CCSD(T)": 78.3, "ωB97M-V in C-PCM": 66.2}, {"member": "Si(GeH₃)F₂–H", "note": "Associative.", "ωB97M-V": 35.9, "PBE0-D3(BJ)": 37.1, "r²SCAN-D4": 27.4, "LC-ωPBE-D3(BJ)": 47.1, "ωB97M-V in C-PCM": 32.4}], "agreement": {"margin": 4.0, "all methods": {"on_each_member's_sign": {"agree": 3, "disagree": 0}, "on_each_pair's_order": {"agree": 3, "disagree": 0}}, "PBE0-D3(BJ) against ωB97M-V": {"on_each_member's_sign": {"agree": 3, "disagree": 0}, "on_each_pair's_order": {"agree": 3, "disagree": 0}, "mean_difference": -1.8, "mean_absolute_difference_as_percent_of_the_mean_size": 4.2, "mean_absolute_difference_in_changes_between_members_as_percent_of_their_mean_size": 10.6}, "r²SCAN-D4 against ωB97M-V": {"on_each_member's_sign": {"agree": 3, "disagree": 0}, "on_each_pair's_order": {"agree": 3, "disagree": 0}, "mean_difference": -13.5, "mean_absolute_difference_as_percent_of_the_mean_size": 21.8, "mean_absolute_difference_in_changes_between_members_as_percent_of_their_mean_size": 20.4}, "LC-ωPBE-D3(BJ) against ωB97M-V": {"on_each_member's_sign": {"agree": 3, "disagree": 0}, "on_each_pair's_order": {"agree": 3, "disagree": 0}, "mean_difference": 7.77, "mean_absolute_difference_as_percent_of_the_mean_size": 12.5, "mean_absolute_difference_in_changes_between_members_as_percent_of_their_mean_size": 12.6}, "ωB97M-V in C-PCM against ωB97M-V": {"on_each_member's_sign": {"agree": 3, "disagree": 0}, "on_each_pair's_order": {"agree": 3, "disagree": 0}, "mean_difference": -2.3, "mean_absolute_difference_as_percent_of_the_mean_size": 3.7, "mean_absolute_difference_in_changes_between_members_as_percent_of_their_mean_size": 5.1}, "CCSD(T) against ωB97M-V": {"on_each_member's_sign": {"agree": 2, "disagree": 0}, "on_each_pair's_order": {"agree": 1, "disagree": 0}, "mean_difference": 10.8, "mean_absolute_difference_as_percent_of_the_mean_size": 14.4, "mean_absolute_difference_in_changes_between_members_as_percent_of_their_mean_size": 1.9}}}, {"quantity": "the path's highest free energy above the separate reactants at 25 °C, in kJ/mol", "methods_and_checks": ["Each cluster is a free molecule, whose name gives the bond that breaks after a dash, or as atoms 1 and 2 of its SMILES, and one step's rate isn't a film's etch rate. The functionals' values are def2-TZVPD single points by PySCF 2.15.1, in SMD water unless another continuum is named, on B3LYP-D4's structures, which a learned potential proposed, and with B3LYP-D4's vibrations. Any CCSD(T) is Psi4 1.11's DLPNO, with MP2's correction to the basis limit and ωB97M-V's solvation. The separate reactants are the cluster alone, and the etchant with its waters, each at 1 mol/L but for water, which is pure. Every method's barrier is along the path whose top is the lowest found by ωB97M-V, though it may start from a minimum beside that path, and every method's highest free energy is on that same path, which needn't be the lowest by the other methods. These calculations missed their check against measurements. ωB97M-V's barriers are 13 kJ/mol (17%) off on average for molecules in water, and order 49 of 53 clearly different pairs rightly, but its differences are about as far off as the measured ones are large. Against films' etch rates it's 27 kJ/mol (30%) off for Si, Ge and their compounds, and 44 (54%) too low for metals' oxides. It orders only 24 of 35 clear pairs of films rightly, and wrongly makes nitride faster than silica in dilute HF, and Ge slower than Si in H₂O₂."], "members": [{"member": "SiH₂(GeH₃)–H", "ωB97M-V": 82.9, "PBE0-D3(BJ)": 79.1, "r²SCAN-D4": 68.9, "LC-ωPBE-D3(BJ)": 88.2, "CCSD(T)": 93.6, "ωB97M-V in C-PCM": 80.6}, {"member": "SiH(GeH₃)F–H", "ωB97M-V": 67.3, "PBE0-D3(BJ)": 64.5, "r²SCAN-D4": 49.2, "LC-ωPBE-D3(BJ)": 74.1, "CCSD(T)": 78.3, "ωB97M-V in C-PCM": 66.2}, {"member": "Si(GeH₃)F₂–H", "ωB97M-V": 35.9, "PBE0-D3(BJ)": 37.1, "r²SCAN-D4": 27.4, "LC-ωPBE-D3(BJ)": 47.1, "ωB97M-V in C-PCM": 32.4}], "agreement": {"margin": 4.0, "all methods": {"on_each_member's_sign": {"agree": 3, "disagree": 0}, "on_each_pair's_order": {"agree": 3, "disagree": 0}}, "PBE0-D3(BJ) against ωB97M-V": {"on_each_member's_sign": {"agree": 3, "disagree": 0}, "on_each_pair's_order": {"agree": 3, "disagree": 0}, "mean_difference": -1.8, "mean_absolute_difference_as_percent_of_the_mean_size": 4.2, "mean_absolute_difference_in_changes_between_members_as_percent_of_their_mean_size": 10.6}, "r²SCAN-D4 against ωB97M-V": {"on_each_member's_sign": {"agree": 3, "disagree": 0}, "on_each_pair's_order": {"agree": 3, "disagree": 0}, "mean_difference": -13.5, "mean_absolute_difference_as_percent_of_the_mean_size": 21.8, "mean_absolute_difference_in_changes_between_members_as_percent_of_their_mean_size": 20.4}, "LC-ωPBE-D3(BJ) against ωB97M-V": {"on_each_member's_sign": {"agree": 3, "disagree": 0}, "on_each_pair's_order": {"agree": 3, "disagree": 0}, "mean_difference": 7.77, "mean_absolute_difference_as_percent_of_the_mean_size": 12.5, "mean_absolute_difference_in_changes_between_members_as_percent_of_their_mean_size": 12.6}, "ωB97M-V in C-PCM against ωB97M-V": {"on_each_member's_sign": {"agree": 3, "disagree": 0}, "on_each_pair's_order": {"agree": 3, "disagree": 0}, "mean_difference": -2.3, "mean_absolute_difference_as_percent_of_the_mean_size": 3.7, "mean_absolute_difference_in_changes_between_members_as_percent_of_their_mean_size": 5.1}, "CCSD(T) against ωB97M-V": {"on_each_member's_sign": {"agree": 2, "disagree": 0}, "on_each_pair's_order": {"agree": 1, "disagree": 0}, "mean_difference": 10.8, "mean_absolute_difference_as_percent_of_the_mean_size": 14.4, "mean_absolute_difference_in_changes_between_members_as_percent_of_their_mean_size": 1.9}}}]}